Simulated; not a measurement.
{"film": "amorphous In–Sb oxide (In:Sb = 5:1)", "defect": "an oxygen vacancy", "series": "Oxygen vacancies in amorphous In–Sb oxide (In:Sb = 5:1), from site to site", "method": "Plane-wave PAW DFT in our DFT code, at the one k-point (¼, ¼, ¼) and at the film's own fixed lattice. r²SCAN found the structures, with the middle of a smooth cutoff at 330 eV in the searches and then at 540 eV. HSE06, DD-PBE0 and HISS are single points at those structures, at 510 eV. DD-PBE0 has 1/ε∞ = 0.25 of exact exchange, by the film's calculated ε∞, and HISS is a double range-separated hybrid. An even number of electrons was relaxed without spin, and then tested for a lower magnetic state in r²SCAN, but in the hybrids only at saddles with a narrow gap. \"HSE06, relaxed\" is no single point, but has each structure converged again in HSE06. At each charge DFT relaxed starting structures about the site, and for a full shell that stayed there a learned potential proposed more. The lowest form at the site was taken, which needn't be the lowest in the cell. Where hops were searched, it then settled, step by step, into any lower minimum that it reaches with its electrons kept, either over less than 0.2 eV or, if that minimum is no hop away, by a way no higher than its lowest hop. Values are for the settled form unless they say otherwise. A vacancy lies at that O site of the perfect film which is left over when all O are matched to those by the least movement, so it can move while trapped electrons stay on some of the same metals. An ionised one often settles at another site, and its main level then includes that move. Annealing, which wasn't done, would let an ionised one find lower sites and the glass close up further about it, and so raise its levels. Where no other start held two electrons, some moved metals or an O by 1 to 3 Å to make room for them, and how fast such a form arises is unknown. A hop moves an O or H by over 1.5 Å to another site, or changes what an H is bonded to. It keeps any trapped electrons at every minimum and saddle on its way, and in r²SCAN has a barrier back of at least 0.15 eV. Its barrier is r²SCAN's highest saddle over the start, with no zero-point energy or correction for images. Where it has several, those within 0.1 eV of that one were tested too, and some lower ones, as where its prefactor is large. Its rate adds the waiting time over any of them that lengthens the wait by a quarter or more in some method. An untested one may still be the slowest. A rate is along that one way, and counts no time in any minimum but the start. A hop's end may fall further. A single hop may be undone, so these aren't the activation energies of diffusion. Climbing-image nudged elastic bands (NEBs) ran towards the likeliest neighbouring minima. A saddle was sought at each hump, and any that converged was relaxed down both sides, until saddles, or NEBs with no hump, joined the two ends, or a few rounds had run. The lowest hops found are given, with each sort of end in turn. Rates are from harmonic transition-state theory with quantum modes and no thermal expansion, times Skodje and Truhlar's tunnelling factor for a parabolic barrier. A prefactor is one saddle's rate divided by exp(−barrier/kT), so it includes the zero-point energy, which the barrier leaves out. Every method's rate has r²SCAN's prefactor, in which any other mode within 15 cm⁻¹ of zero counts as 15. The modes are the whole cell's, at the lower cutoff. Structures and charges are r²SCAN's. A metal counts as bonded to O and to H within 2.65 and 2.45 Å for In and 2.55 and 2.25 Å for Sb. A bond to O is broken or made if it passes that by 0.15 Å on both sides. Coordinates are in Å from the O, the vacant site, the H or the middle of two H.", "film's_making": "The film is modelled by 6 cubic and periodic cells of 160 atoms, with no surface and no hydrogen of their own. They're fully oxidised (In at +3, Sb at +5), so no cation dopes them, and they have no carriers. A learned potential cooled each from a melt, at 30 K/ps from 1,900 to 700 K, at no pressure. Its cations began mixed at random, and cells so small can't show whether they would separate. 4 more of this film's cells were dropped for an O–O bond. r²SCAN relaxed the cells to zero pressure, though a cube keeps a shear stress, mostly of 1 to 2 GPa, and aged them: it put a vacancy (neutral, and +2) or a proton at each O, or a hydride beside each metal atom, relaxed, undid that and relaxed again, and kept forms that were over 0.04 eV lower with no O–O or metal–metal bond. A wider search can still find lower ones. A sputtered or ALD film isn't made so, and its structure may differ.", "known_errors": "A random sample of defects was repeated, across some tens of amorphous oxides of In or Sn with various other cations. At the same structures, 55 r²SCAN barriers differed in VASP by 0.04 eV (root mean square; 5% of their mean). Against the RPA at the same structures, 227 barriers differed by 14% of their mean in r²SCAN, 8% in HSE06, 7% in DD-PBE0 and 18% in HISS (root mean squares). On average r²SCAN's were 7% lower, and HISS's 7% higher. The following tests are of the same methods in amorphous In–Ga–Zn oxides, and not in this film. At 34 sites r²SCAN's search was repeated with twice the effort and another seed. Of their 50 lowest barriers, 37 stayed within 0.05 eV. The rest moved by a median of 24%, and three several-fold, mostly as the defect began in another form. At the full cutoff and with opposite finite differences, 12 hops' r²SCAN prefactors moved by 0.08 of a decade (root mean square; 20%), but the harmonic approximation itself wasn't tested. Converged again in cells eight times as large, in r²SCAN at the lower cutoff, 61 barriers moved by 0.10 eV (root mean square; 12% of their mean), and most where the defect rearranges the film widely. Nine more had saddles whose filled level lay over r²SCAN's conduction edge or within 0.3 eV of it, and at least four of those ionised. Even with their electrons kept at the defect, the nine fell by 25% on average (17% in HSE06 at those structures), and two by over 75%. ", "lab_check": "Nothing that this method gives for defects in this film has been checked against measurements. Against six measured amorphous oxides with Sn or Mg, HSE06's gaps were on average 31% too narrow, and HISS's and DD-PBE0's 12 and 15% off (root mean squares). What follows is of the same method in oxides of In, Ga and Zn alone. We found no measured barrier or rate that is known to be this defect's, so these values are unchecked. Models of films' anneals and transistors' drift that were built on like calculations have missed their tests against measurements.", "cell": {"atoms": "In50 Sb10 O100", "side_Å": 12.8, "film's_density_g/cm³": 6.74}, "site": "cell 3, site 106 (InSb), an O that was chosen at random, apart from its cell's others, but its defect then led to a lower form of the cell, in which it needn't be a typical one", "charges": [{"charge": "+2", "start": {"vacant_O_site_in_the_perfect_film": {"its_metals_(and_how_many_O_each_has)": "Sb at 1.93 Å (6 O), In at 2.12 Å (5 O)", "Bader_charge_e": -1.29, "electron's_potential_energy_over_the_mean_at_O_eV": 0.83}}, "search": "13 relaxations at neighbouring places, 15 NEBs and 12 saddles", "hops": [{"hop": "the vacancy moves", "saddles_on_the_way": 1, "film's_change": {"furthest_move": "O by 2.09 Å", "move_over_0.5_Å": "5 O, 2 In and 1 Sb", "bonds_broken": "3 In–O", "bonds_made": "4 In–O and 1 Sb–O"}, "saddle": {"its_unstable_mode_moves_most": "O", "moving_O's_metals": "In at 2.06 Å (4 O), In at 2.09 Å (5 O)", "atoms_within_3.5_Å_of_the_moving_O_xyz": "O 0.00 0.00 0.00; In 0.90 -1.45 -1.15; In 1.17 1.68 0.41; Sb -1.36 -0.75 2.10; O -0.70 1.04 2.48; O -2.69 0.05 0.96; O -0.69 2.80 0.03; In -1.85 1.61 -1.55; O -0.86 -1.76 -2.15; O 2.33 0.49 1.83; O 0.24 -1.60 2.66; O -0.54 0.89 -3.05; O 2.28 -2.31 0.18", "imaginary_wavenumber_cm⁻¹": 89}, "end": {"metals_about_the_emptied_site": "In4"}, "end_over_the_start_eV": {"r²SCAN": -0.05, "HSE06": 0.04, "DD-PBE0": 0.05, "HISS": 0.18, "HSE06, relaxed": 0.05}, "barrier_eV": {"r²SCAN": 0.38, "HSE06": 0.52, "DD-PBE0": 0.52, "HISS": 0.69, "HSE06, relaxed": 0.51}, "barrier's_range_across_methods": {"eV": 0.32, "percent_of_their_mean": 60}, "zero-point_change_eV": -0.05, "rates": {"100 °C": {"prefactor_THz": 30.0, "log10_of_the_rate_per_second": {"r²SCAN": 8.4, "HSE06": 6.4, "DD-PBE0": 6.4, "HISS": 4.1, "HSE06, relaxed": 6.6}, "range_in_decades": 4.3}, "250 °C": {"prefactor_THz": 24.0, "log10_of_the_rate_per_second": {"r²SCAN": 9.7, "HSE06": 8.4, "DD-PBE0": 8.4, "HISS": 6.7, "HSE06, relaxed": 8.5}, "range_in_decades": 3.0}, "400 °C": {"prefactor_THz": 21.0, "log10_of_the_rate_per_second": {"r²SCAN": 10.5, "HSE06": 9.4, "DD-PBE0": 9.4, "HISS": 8.1, "HSE06, relaxed": 9.5}, "range_in_decades": 2.4}}}, {"hop": "the vacancy moves", "saddles_on_the_way": 1, "film's_change": {"furthest_move": "O by 2.22 Å", "move_over_0.5_Å": "7 O and 1 Sb", "bonds_broken": "5 In–O and 1 Sb–O", "bonds_made": "1 In–O and 2 Sb–O"}, "saddle": {"its_unstable_mode_moves_most": "O", "moving_O's_metals": "In at 1.99 Å (4 O), In at 2.07 Å (6 O)", "atoms_within_3.5_Å_of_the_moving_O_xyz": "O 0.00 0.00 0.00; In 1.98 0.21 -0.13; In -1.06 -1.60 -0.79; O -1.37 -0.55 -2.64; O -2.65 -1.42 0.63; Sb -0.98 1.31 -2.81; O -0.45 -3.19 0.48; O -1.80 1.67 2.15; O 0.19 2.60 -1.96; O 2.42 2.23 -0.08; O -2.25 1.93 -1.42; O 0.46 -2.58 -2.04; O 2.78 0.56 -2.03", "imaginary_wavenumber_cm⁻¹": 61}, "end": {"metals_about_the_emptied_site": "In3Sb"}, "end_over_the_start_eV": {"r²SCAN": -0.22, "HSE06": -0.16, "DD-PBE0": -0.16, "HISS": -0.08, "HSE06, relaxed": -0.17}, "barrier_eV": {"r²SCAN": 0.46, "HSE06": 0.38, "DD-PBE0": 0.38, "HISS": 0.29, "HSE06, relaxed": 0.38}, "barrier's_range_across_methods": {"eV": 0.17, "percent_of_their_mean": 45}, "zero-point_change_eV": 0.02, "rates": {"100 °C": {"prefactor_THz": 2.2, "log10_of_the_rate_per_second": {"r²SCAN": 6.1, "HSE06": 7.2, "DD-PBE0": 7.2, "HISS": 8.4, "HSE06, relaxed": 7.2}, "range_in_decades": 2.3}, "250 °C": {"prefactor_THz": 2.6, "log10_of_the_rate_per_second": {"r²SCAN": 8.0, "HSE06": 8.7, "DD-PBE0": 8.7, "HISS": 9.6, "HSE06, relaxed": 8.8}, "range_in_decades": 1.6}, "400 °C": {"prefactor_THz": 2.7, "log10_of_the_rate_per_second": {"r²SCAN": 9.0, "HSE06": 9.6, "DD-PBE0": 9.6, "HISS": 10.2, "HSE06, relaxed": 9.6}, "range_in_decades": 1.3}}}, {"hop": "the vacancy moves", "saddles_on_the_way": 1, "film's_change": {"furthest_move": "O by 2.29 Å", "move_over_0.5_Å": "5 O", "bonds_broken": "3 In–O", "bonds_made": "2 In–O"}, "saddle": {"its_unstable_mode_moves_most": "O", "moving_O's_metals": "Sb at 1.89 Å (5 O), In at 2.60 Å (6 O)", "atoms_within_3.5_Å_of_the_moving_O_xyz": "O 0.00 0.00 0.00; Sb 0.16 -0.03 1.88; In -2.51 -0.61 0.27; O -1.22 -1.55 1.70; O -1.69 2.06 0.02; In -0.20 2.19 -1.62; O 0.73 -0.78 -2.54; In 2.41 -0.50 -1.41; O 0.88 1.80 2.00; O 2.05 1.56 -1.34; O 1.78 -0.71 2.56; O -1.52 0.84 -2.73; O -2.23 -2.08 -1.22; In -0.71 3.05 1.49", "imaginary_wavenumber_cm⁻¹": 112}, "end": {"metals_about_the_emptied_site": "In3"}, "end_over_the_start_eV": {"r²SCAN": 0.45, "HSE06": 0.66, "DD-PBE0": 0.66, "HISS": 0.9, "HSE06, relaxed": 0.64}, "barrier_eV": {"r²SCAN": 0.77, "HSE06": 0.91, "DD-PBE0": 0.91, "HISS": 1.1, "HSE06, relaxed": 0.9}, "barrier's_range_across_methods": {"eV": 0.33, "percent_of_their_mean": 36}, "zero-point_change_eV": -0.06, "rates": {"100 °C": {"prefactor_THz": 100.0, "log10_of_the_rate_per_second": {"r²SCAN": 3.6, "HSE06": 1.8, "DD-PBE0": 1.8, "HISS": -0.9, "HSE06, relaxed": 1.8}, "range_in_decades": 4.4}, "250 °C": {"prefactor_THz": 83.0, "log10_of_the_rate_per_second": {"r²SCAN": 6.5, "HSE06": 5.2, "DD-PBE0": 5.2, "HISS": 3.3, "HSE06, relaxed": 5.2}, "range_in_decades": 3.2}, "400 °C": {"prefactor_THz": 76.0, "log10_of_the_rate_per_second": {"r²SCAN": 8.1, "HSE06": 7.1, "DD-PBE0": 7.1, "HISS": 5.6, "HSE06, relaxed": 7.1}, "range_in_decades": 2.5}}}]}, {"charge": "0", "start": {"vacant_O_site_in_the_perfect_film": {"its_metals_(and_how_many_O_each_has)": "Sb at 1.93 Å (6 O), In at 2.12 Å (5 O)", "Bader_charge_e": -1.29, "electron's_potential_energy_over_the_mean_at_O_eV": 0.83}, "trapped_electrons": {"of_the_highest_filled_level": "Sb with 4 O has 20% (and gains 1.08 e)"}}, "search": "14 relaxations at neighbouring places, 12 NEBs and 11 saddles", "ionising": "It can give electrons to the conduction band. In r²SCAN the lowest such way found has its top 0.37 eV over the start. That is only an upper bound, and has no rate, since the band lies well over its true edge at this k-point.", "hops": "None with a converged saddle and its electrons trapped all the way was found within about 3.5 eV, which doesn't show that there is none.", "notes": ["The search went on past any minimum in which its electrons stayed on the same two metals, or in the same lone pair of a Sn, Sb or Ge, and counted that as its own site."]}], "note_on_the_runs": "A run of rough relaxations has up to four, with the time of all and the steps of the longest.", "run_times": ["rough r²SCAN relaxations of a search, in our DFT code, 8 runs (159 atoms): 132 to 1,319 s each on 4 vCPUs (AMD EPYC, Intel Xeon).", "rough r²SCAN bands, with their saddles and descents, in our DFT code, 27 runs (159 atoms): 145 to 2,170 s each on 4 vCPUs (AMD EPYC, Intel Xeon).", "r²SCAN saddle search and single point, in our DFT code, 4 runs (159 atoms): 278 to 1,290 s each on 8 vCPUs (Intel Xeon).", "single points in HSE06, DD-PBE0, HISS, with the search for lower states, in our DFT code, 6 runs (159 atoms): 612 to 1,026 s each on 16 vCPUs (AMD EPYC, Intel Xeon).", "HSE06 saddle search and single point, in our DFT code, 3 runs (159 atoms): 817 to 2,016 s each on 16 vCPUs (AMD EPYC, Intel Xeon).", "r²SCAN relaxation and single point, in our DFT code, 3 runs (159 atoms): 227 to 258 s each on 8 vCPUs (Intel Xeon).", "HSE06 relaxation and single point, in our DFT code, 3 runs (159 atoms): 340 to 760 s each on 16 vCPUs (AMD EPYC, Intel Xeon).", "the whole cell's rough r²SCAN force constants, by finite differences, in our DFT code, 4 runs (159 atoms): 173 to 207 s each on one H100."]}